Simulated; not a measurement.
{"property": "segregation of a dopant, solute or vacancy to a planar fault", "host": "BN", "host_structure": "zinc-blende", "fault": "coherent twin boundary on (1 1 1)", "guest": "C on a site of N, at a charge of −1", "series": ["Guests on sites of N at the coherent twin boundary on (1 1 1) in zinc-blende BN"], "definition": "A segregation energy is that of the cell with the guest at a site, less that with it at the reference, 7.6 Å from the fault's middle. A negative one means that the fault binds the guest. The twin is a rotated one, which keeps the crystal's polarity. The cell has a uniform background of opposite charge, and no free carriers. The record is for this charge alone, which needn't be the stable one. The fault is polar: in r²SCAN an electron's potential energy steps by +0.04 eV across it, as the height rises towards the cation face. So a negative guest lies 0.040 eV higher anywhere above the fault, until free carriers screen the step. Its energies are shifted to count from the crystal on the other side, with the repeated cell's own field taken out. Every method takes r²SCAN's step, so they agree more than they otherwise would.", "method": "r²SCAN, with plane waves and PAW, in a fixed periodic cell of 384 sites, in which the faults lie 17 Å apart and the guest 8.8 Å from its images. The learned potential PET-MAD, which knows no charge, relaxed 24 starts, with the guest or its neighbours pushed off each site. r²SCAN relaxed every atom, from each ideal site, shaken and without symmetry. The plane waves faded out smoothly about a cutoff of 510 eV, with Gaussian smearing of 0.01 eV, and energies are taken to zero width. The k-mesh was 3×3×1, shifted off Γ. The DFT code's search for lower electronic states ran on each final structure, and included magnetic ones. HSE06 and PBEsol repeated the main sites as single points on r²SCAN's structures, at 480 and 480 eV. The structures were scaled by 0.999 for PBEsol, which brings the pure host to that functional's own volume. There is no spin–orbit coupling, and no vibration or temperature. Neighbours are listed out to 1.91 Å, or to 1.22 times the nearest one's distance if that is more.", "known_errors": "No segregation energy has been checked against a measurement. Wider or longer cells moved ten guests' energies by 0.003 eV (3%) on average, and at most by 0.019. A search with about three times the starts, and harder shakes, changed one of 32 cases drawn at random by over 0.01 eV: an interstitial H, by 0.08. None of those guests had a lone pair.", "segregation_energy_on_the_site_nearest_the_fault's_middle_eV": {"r2SCAN": 0.046, "HSE06": 0.045, "PBEsol": 0.042}, "agreement": "The methods agree on the sign. They span 0.004, or 9% of their mean size.", "lowest_site_near_the_fault": {"height_ang": -1.31, "segregation_energy_eV": {"r2SCAN": -0.024, "HSE06": -0.024, "PBEsol": -0.023}}, "sites": [{"height_ang": 0.79, "segregation_energy_eV": {"r2SCAN": 0.046, "HSE06": 0.045, "PBEsol": 0.042}, "r2SCAN": {"without_the_guest": {"stacking": "hexagonal", "neighbours_ang": "3 B at 1.564, 1 B at 1.576", "bader_charge_e": -2.26}, "neighbours_ang": "3 B at 1.551, 1 B at 1.564", "move_off_the_site_ang": 0.01, "bader_charge_e": -2.63, "gap_on_a_mesh_that_misses_the_band_edges_eV": 4.1}}, {"height_ang": -1.31, "segregation_energy_eV": {"r2SCAN": -0.024, "HSE06": -0.024, "PBEsol": -0.023}, "r2SCAN": {"without_the_guest": {"stacking": "cubic", "neighbours_ang": "4 B at 1.564", "bader_charge_e": -2.27}, "neighbours_ang": "4 B at 1.551", "move_off_the_site_ang": 0.01, "bader_charge_e": -2.64, "gap_on_a_mesh_that_misses_the_band_edges_eV": 4.09}}, {"height_ang": 2.87, "segregation_energy_eV": {"r2SCAN": 0.038}, "r2SCAN": {"without_the_guest": {"stacking": "cubic", "neighbours_ang": "4 B at 1.563", "bader_charge_e": -2.26}, "neighbours_ang": "4 B at 1.550", "move_off_the_site_ang": 0.01, "bader_charge_e": -2.64, "gap_on_a_mesh_that_misses_the_band_edges_eV": 4.06}}, {"height_ang": -3.4, "segregation_energy_eV": {"r2SCAN": 0.0}, "r2SCAN": {"without_the_guest": {"stacking": "cubic", "neighbours_ang": "4 B at 1.563", "bader_charge_e": -2.26}, "neighbours_ang": "4 B at 1.550", "move_off_the_site_ang": 0.01, "bader_charge_e": -2.64, "gap_on_a_mesh_that_misses_the_band_edges_eV": 4.03}}, {"height_ang": 7.04, "segregation_energy_eV": {"r2SCAN": 0.04}, "r2SCAN": {"without_the_guest": {"stacking": "cubic", "neighbours_ang": "4 B at 1.563", "bader_charge_e": -2.26}, "neighbours_ang": "4 B at 1.550", "move_off_the_site_ang": 0.01, "bader_charge_e": -2.64, "gap_on_a_mesh_that_misses_the_band_edges_eV": 3.96}}, {"height_ang": -7.56, "role": "the reference", "stands_at_eV": 0.0, "r2SCAN": {"without_the_guest": {"stacking": "cubic", "neighbours_ang": "4 B at 1.563", "bader_charge_e": -2.26}, "neighbours_ang": "4 B at 1.550", "move_off_the_site_ang": 0.01, "bader_charge_e": -2.64, "gap_on_a_mesh_that_misses_the_band_edges_eV": 3.96}}], "clean_fault_r2SCAN": {"energy_mJ_per_m2": 93.8, "expansion_along_the_normal_ang": 0.019, "volume_for_each_site_ang3": 5.89}, "perfect_crystal_r2SCAN": {"space_group": "F-43m (216)", "unstrained_cell_to_which_the_indices_refer": {"a_ang": 3.61, "b_ang": 3.61, "c_ang": 3.61, "alpha": 90.0, "beta": 90.0, "gamma": 90.0}, "bulk_modulus_at_fixed_shape_and_sites_GPa": 391, "unstrained_gap_eV": 5.0}, "structures_r2SCAN": {"about": "The atoms are those nearest the guest, in Å from it, with z along the fault's normal.", "cell_ang": [[7.657, -4.421, 0.0], [0.0, 8.842, 0.0], [0.0, 0.0, 33.382]], "at_a_height_of_0.79_ang": ["C 0.000 0.000 0.000", "B -1.266 0.731 0.518", "B 0.000 -1.462 0.518", "B 1.266 0.731 0.518", "B 0.000 0.000 -1.564", "N 1.287 2.226 -0.004", "N 2.572 0.002 -0.004", "N -1.284 -2.228 -0.004", "N 1.284 -2.228 -0.004", "N -2.572 0.002 -0.004", "N -1.287 2.226 -0.004", "N -1.286 0.743 2.105", "N 0.000 -1.485 2.105", "N 1.286 0.743 2.105", "N -1.286 0.743 -2.123", "N 0.000 -1.485 -2.123", "N 1.286 0.743 -2.123"], "at_the_reference": ["C 0.000 0.000 0.000", "B 0.000 0.000 -1.550", "B -1.266 -0.731 0.514", "B 1.266 -0.731 0.514", "B 0.000 1.462 0.514", "N 1.287 2.227 -0.001", "N 2.572 0.001 -0.001", "N -1.285 -2.228 -0.001", "N 1.285 -2.228 -0.001", "N -2.572 0.001 -0.001", "N -1.287 2.227 -0.001", "N 1.287 0.743 -2.103", "N 0.000 -1.486 -2.103", "N -1.287 0.743 -2.103", "N -1.286 -0.743 2.105", "N 1.286 -0.743 2.105", "N 0.000 1.485 2.105"]}, "run_times": ["r²SCAN relaxation of the perfect crystal, in the DFT code (2 atoms): 6 s on 8 vCPUs (AMD EPYC).", "r²SCAN relaxation of a fault, with single points of it and of the perfect crystal, in the DFT code, 2 runs (32 to 68 atoms): 139 to 460 s each on 16 vCPUs (Intel Xeon).", "a search of a guest's sites and forms on the learned potential PET-MAD (384 atoms): 447 s on 16 vCPUs (AMD EPYC).", "r²SCAN runs of the wide cell without a guest, in the DFT code, 2 runs (384 atoms): 42 to 224 s each on 16 vCPUs (AMD EPYC, Intel Xeon).", "r²SCAN relaxation and single point of a guest at one site, in the DFT code, 6 runs (384 atoms): 502 to 1,713 s each on 16 vCPUs (AMD EPYC, Intel Xeon).", "HSE06 single points on r²SCAN's structures, in the DFT code (384 atoms): 104 s on one H100.", "PBEsol search for the perfect crystal's volume, in the DFT code (2 atoms): 4 s on 8 vCPUs (AMD EPYC).", "PBEsol single points on r²SCAN's structures, in the DFT code, 3 runs (384 atoms): 301 to 743 s each on 16 vCPUs (AMD EPYC, Intel Xeon)."]}